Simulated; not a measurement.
{"property": "local vibrational modes of a defect", "host": "Hf₀.₅Zr₀.₅O₂ in hafnia's polar orthorhombic form, with Hf and Zr in alternate (001) planes", "formula": "HfZrO4", "defect": "Al on a site of Hf paired with an interstitial H", "symbol": "Al_Hf–H_i", "charge": "0", "space_group_of_the_host": "Pc", "series": ["Local modes of an interstitial H paired with another defect, in Hf₀.₅Zr₀.₅O₂ in hafnia's polar orthorhombic form, with Hf and Zr in alternate (001) planes", "Local modes of Al_Hf–H_i in Hf₀.₅Zr₀.₅O₂ in hafnia's polar orthorhombic form, with Hf and Zr in alternate (001) planes, by charge", "Local modes of Al_Hf–H_i(0) across hosts"], "method": "Every value is calculated by DFT, and not measured, in the plane-wave PAW program VASP 6.6.1, and is in the meta-GGA r²SCAN unless it's under another method's name. The cell has 96 sites, on the lattice of r²SCAN in our DFT code, with one mean-value k-point, a cutoff of 500 eV and the PAW files Al, H_GW, Hf_sv_GW, O_GW_new and Zr_sv_GW. Each run began with a rough one in PBEsol. The form and spin that it starts from were the lowest at this charge in HSE06, in a search of many sites, shapes and spins in our DFT code, on an earlier build, in which this charge is stable for some Fermi levels. That leaves out states whose carrier spreads into the host's bands. Such a search misses a lower form in about 4% of cases. r²SCAN relaxed that start, and moved each light atom (H#2 and Al#1) by ±0.02 Å along three axes. The other force constants began as the perfect supercell's in r²SCAN, with guessed springs for new bonds. Those that a local mode needs were then calculated, by further moves along it, until at least 95% of it lay along calculated moves. That analysis is by our own code. To compare methods, the screened hybrid HSE06 and the GGAs PBEsol and RPBE were each set to relax the defect in that cell, and to move it there along the highest of those modes, up to three (only the highest of a degenerate set), allowing for a small change in their shape. All keep that one lattice. Each method's own would change its values. A stretch's anharmonic levels solve Schrödinger's equation on r²SCAN's curve along that mode alone. That leaves out its coupling to bends, rotation and the neighbours' own motion, which matters most for H between two atoms or in a strong hydrogen bond. There is no dispersion term, spin–orbit coupling, temperature or zero-point expansion of the lattice.", "lab_check": "For modes of H, r²SCAN passed a check against 43 measured lines, mostly stretches, in Si, Ge, III–V and II–VI compounds and oxides. Taking the anharmonic fundamental where one is given, it was 3.3% off on average and 12% at worst, and its changes between defects in one host were 15% off, with the right sign in all 61 that were over 3%. Ten of those stretches have only a harmonic value, which was 5% too high on average. With the same anharmonic shifts, HSE06 was about 4% off (mostly too high), PBEsol 6% (mostly too low) and RPBE 3%. For modes of heavier atoms, r²SCAN passed a check against 45 measured lines in semiconductors, with none in an oxide. It found no mode for one. Its harmonic values of the rest were 2.0% off on average and 9% at worst, and its changes between defects in one host were 8% off, with the right sign in 269 of the 270 that were over 3%. HSE06 was about 2% off, and PBEsol and RPBE 3 to 4% too low. Over both H and heavier atoms, 45 isotope shifts were 4.6% off. Most of the measured lines were read in abstracts, reviews and tables, and no mode in a gap of the host's bands was among them.", "known_error": "In 95 defects in oxides, nitrides and other crystals with wide gaps, a cell of about twice this size changed local modes by 0.5% on average and 2.6% at most, but for one that relaxed otherwise. A 2×2×2 k-mesh changed those of about 120 defects by 0.2% on average and 3% at most. Harder PAW files at 950 eV changed 115 defects' modes by 0.5% on average and 7% at most. Moving every atom changed three defects' by at most 0.2%. A mode near a band's edge can count as local in one cell and not in another, and one can be missed if it's weakly localised, above all in a gap, or if it lies mostly on a displaced neighbour. Under 1,000 cm⁻¹ HSE06's values, which come from its forces, are now and then rough. ", "definitions": "A local mode here lies outside the perfect crystal's phonon bands (over 1% above their top, or in a gap and 2.5% clear of them), and has at least 30% of its kinetic energy on the light atoms and their neighbours. The defect's other atoms may have modes of their own, which are given apart, and only where they were calculated and lie over 2% above the bands. The point group is that of the atoms within about 3 Å of the defect, to 0.05 Å. Modes that it makes degenerate are given as one, at their mean, since the cell's shape and its k-points can split them, and can lower the point group too. Wavenumbers are harmonic unless they're called anharmonic, and are for each element's commonest isotope. Whether a mode shows in infrared absorption or Raman scattering isn't calculated. A light atom's force constants and own wavenumbers are with every other atom held, along its three principal axes, and aren't lines of a spectrum. Its quartiles are those of the wavenumbers among which its kinetic energy along that axis is shared once all atoms move. Inside the host's bands these are rough, since they rest mostly on the perfect crystal's force constants, and are no sharp lines. A small v is a vacancy.", "structure_in_r²SCAN": {"shape": "One Al lies 0.42 Å from a 7-fold site of Hf, with 6 O at 1.88 to 2.02 Å and 1 H at 2.20 Å. One H lies between the sites, with 1 O at 0.98 Å. Those two atoms are 2.20 Å apart.", "point_group": "C1", "atoms_Å": {"Al#1": "0.000 0.000 0.000", "H#2": "-1.805 -0.629 -1.089", "O#3": "-1.157 -1.331 -0.883", "O#4": "0.223 -0.990 1.586", "O#5": "1.420 -0.971 -0.860", "O#6": "0.995 1.304 1.024", "O#7": "0.598 1.287 -1.423", "O#8": "-1.562 0.950 0.853", "Zr#9": "-3.354 0.041 -2.883", "Hf#10": "-3.020 -2.696 -0.202", "O#11": "-2.106 1.117 -1.672"}, "largest_force_left_eV/Å": 0.007}, "electrons_in_r²SCAN": {"net_spin_μB": 0, "least_gap_within_one_spin_at_the_k_point_eV": 4.66, "energies_of_other_net_spins_above_it_unrelaxed_eV": {"2 μB": 4.68}}, "top_of_the_host's_phonon_bands_in_r²SCAN": "784 cm⁻¹, from the force constants of a perfect cell of 144 sites. Those lack the long-range field of the longest longitudinal optical waves, which may lie higher, or in a gap. Without that field a gap among the optical bands can also close, and a mode in it then isn't listed.", "local_modes": [{"r²SCAN_wavenumber_cm⁻¹": 3487, "degeneracy": 1, "lies": "345% above the host's phonon bands", "motion": "It mainly stretches O#3–H#2.", "shares_of_its_kinetic_energy": {"H#2": 0.94, "O#3": 0.06}, "moves_for_a_longest_of_1": {"H#2": "-0.69 0.68 -0.24", "O#3": "0.04 -0.04 0.01"}, "changes_of_bonds_with_those_moves": {"H#2–O#3": 1.06, "H#2–Zr#9": -0.8, "H#2–Hf#10": 0.31, "Al#1–H#2": 0.49}, "isotopes_in_r²SCAN": [{"change": "D in place of H at H#2", "wavenumber_cm⁻¹": 2535, "shift_cm⁻¹": -951.7, "ratio_of_H's_to_D's": 1.375}, {"change": "¹⁸O in place of ¹⁶O at O#3", "wavenumber_cm⁻¹": 3476, "shift_cm⁻¹": -10.8}], "anharmonic_in_r²SCAN": {"fundamental_cm⁻¹": 3277, "change_from_the_harmonic_%": -6.0, "first_overtone_cm⁻¹": 6331, "fundamental_with_D_cm⁻¹": 2426, "ratio_of_H's_to_D's": 1.351, "change_in_O#3–H#2_in_Å_and_energy_in_eV": ["-0.257 2.909", "-0.128 0.491", "0.000 0.000", "0.128 0.257", "0.257 0.766", "0.385 1.296", "0.513 1.757"], "notes": ["Of the terms that are left out, the neighbours' giving way to its mean pull would by itself lower it by roughly 2%."]}, "by_method_cm⁻¹": {"r²SCAN": 3487, "HSE06": 3579, "PBEsol": 3247, "RPBE": 3344}, "methods'_range_as_%_of_their_mean": 9.7}, {"r²SCAN_wavenumber_cm⁻¹": 1094, "degeneracy": 1, "lies": "40% above the host's phonon bands", "motion": "H#2 moves across its bond to O#3: a bend, or wag.", "shares_of_its_kinetic_energy": {"H#2": 0.94, "O#3": 0.03}, "moves_for_a_longest_of_1": {"H#2": "-0.42 -0.62 -0.67"}, "changes_of_bonds_with_those_moves": {"H#2–Zr#9": -0.59, "H#2–Hf#10": -0.47, "Al#1–H#2": 0.87}, "isotopes_in_r²SCAN": [{"change": "D in place of H at H#2", "wavenumber_cm⁻¹": 804, "shift_cm⁻¹": -289.4, "ratio_of_H's_to_D's": 1.36}, {"change": "¹⁸O in place of ¹⁶O at O#3", "wavenumber_cm⁻¹": 1092, "shift_cm⁻¹": -2.0}], "by_method_cm⁻¹": {"r²SCAN": 1094, "HSE06": 1107, "PBEsol": 1091, "RPBE": 1098}, "methods'_range_as_%_of_their_mean": 1.4}], "light_atoms_in_r²SCAN": [{"atom": "H#2", "neighbours_Å": {"O#3": 0.977, "Zr#9": 2.462, "Hf#10": 2.557}, "nearest_N_O_or_F_that_it_faces": "O#11, at 1.87 Å from it and 2.74 Å from O#3, with an angle of 148° at the H", "principal_axes": [{"axis": "-0.69 0.68 -0.24", "force_constant_eV/Å²": 42.6, "own_wavenumber_cm⁻¹": 3389, "quartiles_cm⁻¹": [3490, 3490, 3490]}, {"axis": "0.40 0.64 0.66", "force_constant_eV/Å²": 4.2, "own_wavenumber_cm⁻¹": 1065, "quartiles_cm⁻¹": [1090, 1090, 1090]}, {"axis": "0.60 0.36 -0.71", "force_constant_eV/Å²": 1.33, "own_wavenumber_cm⁻¹": 600, "quartiles_cm⁻¹": [530, 640, 700]}], "harmonic_zero_point_energy_saved_by_D_meV": 89}, {"atom": "Al#1", "neighbours_Å": {"O#4": 1.883, "O#5": 1.923, "O#6": 1.933, "O#3": 1.972, "O#7": 2.009, "O#8": 2.017, "H#2": 2.2}, "principal_axes": [{"axis": "-0.58 -0.25 -0.77", "force_constant_eV/Å²": 18.3, "own_wavenumber_cm⁻¹": 429, "quartiles_cm⁻¹": [350, 410, 460]}, {"axis": "-0.28 -0.83 0.48", "force_constant_eV/Å²": 14.0, "own_wavenumber_cm⁻¹": 375, "quartiles_cm⁻¹": [300, 350, 420]}, {"axis": "-0.76 0.49 0.42", "force_constant_eV/Å²": 12.5, "own_wavenumber_cm⁻¹": 355, "quartiles_cm⁻¹": [290, 340, 360]}]}], "bonds_by_method_Å": {"H#2–O#3": {"r²SCAN": 0.977, "HSE06": 0.973, "PBEsol": 0.998, "RPBE": 0.987}, "H#2···O#11": {"r²SCAN": 1.865, "HSE06": 1.876, "PBEsol": 1.796, "RPBE": 1.799}, "mean from Al#1 to O#4, O#5 and O#6": {"r²SCAN": 1.913, "HSE06": 1.917, "PBEsol": 1.921, "RPBE": 1.918}}, "host_crystal": {"primitive_cell_Å": ["0.0000 5.0511 0.0000", "-0.0077 0.0000 5.0781", "5.2654 0.0000 -0.0080"], "supercell_matrices": {"96 sites": [[0, 0, 2], [1, 2, 0], [-2, 0, 1]]}}, "run_times": ["r²SCAN relaxation, force constants and local modes, in VASP, in the small cell (97 atoms): 6,260 s on 16 vCPUs (AMD EPYC).", "HSE06 relaxation and displacements, in VASP, in the small cell (97 atoms): 5,749 s on 32 vCPUs (AMD EPYC).", "PBEsol relaxation and displacements, in VASP, in the small cell (97 atoms): 1,235 s on 16 vCPUs (AMD EPYC).", "RPBE relaxation and displacements, in VASP, in the small cell (97 atoms): 714 s on 16 vCPUs (Intel Xeon).", "r²SCAN single point at another spin, in VASP, in the small cell (97 atoms): 377 s on 16 vCPUs (AMD EPYC)."]}